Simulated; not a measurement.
{"formula": "La2PdAl10", "space_group": "I4/mmm", "property": "plasma frequency and Fermi velocity", "method": {"name": "r²SCAN", "program": "The DFT code and BoltzTraP2 26.3.1", "known_error": "In our tests on 28 metals, its plasma frequencies missed the measured ones by 13% in the median and were mostly too high, most of all in the magnets Fe and FeSn, at 1.7 and 2.6 times the measured."}, "notes": ["BoltzTraP2 interpolated the bands from 11448 irreducible k-points. The sums over the Fermi surface are at 300 K, without spin–orbit coupling. The plasma frequency is Drude's, unscreened. All electrons are taken to have one mean free path λ, which isn't calculated. Correlations that make electrons heavier are left out."], "values": {"plasma_frequency_eV": 3.32, "rms_fermi_velocity_1e5_m_per_s": 6.25, "resistivity_times_mean_free_path_1e-16_ohm_m2": 30.0, "lowest_plasma_frequency_eV": 2.02, "highest_plasma_frequency_eV": 3.8, "resistivity_times_mean_free_path_along_best_axis_1e-16_ohm_m2": 23.6, "resistivity_times_mean_free_path_along_worst_axis_1e-16_ohm_m2": 66.1}, "structure": {"cell": {"a": 4.374, "c": 27.466}, "sites": [["La", "4e", 0, 0, 0.1462], ["Pd", "2a", 0, 0, 0], ["Al", "4d", 0, 0.5, 0.25], ["Al", "4e", 0, 0, 0.3037], ["Al", "4e", 0, 0, 0.3954], ["Al", "8g", 0, 0.5, 0.0496]], "relaxed_in": "r²SCAN", "starting_structure": "a guess, made by putting other elements into another crystal's structure, and relaxing or resizing it with learned potentials"}, "ground_state": {"method": "r²SCAN", "program": "dft", "energy_above_hull_meV_per_atom": 0, "magnetic_order": "none"}, "notes_on_the_results": {"notes": ["The plasma frequency is 3.80 eV in the ab plane and 2.02 along c, with a root mean square of 3.32. On their own k-mesh, these sums have 0.22 states per eV and atom at the Fermi level.", "The resistivity times λ is 23.6 × 10⁻¹⁶ Ω m² in the ab plane and 66.1 along c, with a harmonic mean of 30.0."]}, "run_times": {"this_property": ["r²SCAN single point with band energies, 21 runs (13 atoms, 243 k-points): from 9 s (bands at 40 k-points) to 99 s (bands at 1,636 k-points) on 16 vCPUs (AMD EPYC), summing to 11 min.", "BoltzTraP2, band interpolation and Boltzmann transport, 5 runs (13 atoms, 6 bands): from 6 s (40 irreducible k-points) to 25 s (1,380 irreducible k-points) on 4 vCPUs (AMD EPYC), summing to 57 s.", "BoltzTraP2, band interpolation and Boltzmann transport, 2 runs (13 atoms, 6 bands): 2.3 min (3,927 irreducible k-points) and 11 min (11,448 irreducible k-points) on 32 vCPUs.", "Together these used 9.9 vCPU-hours."]}}